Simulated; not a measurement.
{"material": "P-42₁m BaS₃(001) on F-43m BeS(100)", "family": "junctions of semiconductors and insulators", "design": {"substrate": "BeS", "film": "BaS3", "fit": 1}, "method": "One abrupt interface between two stoichiometric slabs in vacuum, at 0 K, with the film strained to the substrate. Indices are on the axes of each space group's standard setting. Each crystal was relaxed beforehand in r²SCAN+rVV10 in VASP. The learned potential PET-MAD ranked its faces and endings, and with D3 chose the arrangement, and but for magnetic metals and some other magnets set the film's thinning and inner displacements and each slab's far face, which DFT holds as they are. r²SCAN+rVV10 in our DFT code (PAW, 480 eV, dipole correction) relaxed up to 6 Å on each side of the interface, and the same atoms of each slab alone, for up to three pairs of endings. The values are those of the pair with the highest work of separation less the cost of its two cuts, which is the potential's less what the bare slabs gain in DFT. Band edges are those of the unstrained bulk crystals in HSE06, plus any spin–orbit shift from r²SCAN in VASP, lined up by the atoms' potentials in each slab's middle, and followed to the interface along any field there.", "check_against_measurements": {"summary": "The valence offsets were compared with published measurements on 103 pairs, whatever face was measured, and the conduction offsets on 40, many of them derived from measured gaps. They were 0.91 and 0.93 eV off (root mean square). Half of the valence offsets were within 0.38 eV, but 19 missed by over 1 eV, and the worst by 3.9 eV. Sorted afterwards, those with a face that is said to be made neutral by a partly filled plane, or with a warning of a field, did no better than predicting no change, and those with a gap of over 6 eV were about 1.2 eV off. The work and the dipole are unchecked. About a fifth of the library was added after this comparison: most of its magnets, ordered alloys and semimetals, every crystal of over 24 atoms, and those with Pr, Nd or a noble gas.", "properties": {"valence offset": {"bar": "missed, with a mean error in a change of 0.92 eV, against a bar of 0.35 and 1.76 for predicting no change", "least_change_taken_as_resolved": "0.95 eV"}, "conduction offset": {"bar": "missed, with a mean error in a change of 0.70 eV, against a bar of 0.35 and 1.42 for predicting no change", "least_change_taken_as_resolved": "0.95 eV"}}}, "known_limit": "Our DFT code often warns that a k-mesh, which is shifted off Γ, lacks the crystal's symmetry. For 107 bulk crystals with that warning, the HSE06 gaps were within 0.1 eV of VASP's. Its effect on the slabs is untested.", "warnings": ["Nothing tests how far the two crystals would react in time, or whether this interface could be grown. Other faces, endings or oxygen contents can give very different values."], "caution": "Some of these results are doubtful; see the notes after them.", "substrate": {"formula": "BeS", "space_group": "F-43m", "lattice_lengths_A": [4.865, 4.865, 4.865], "face": "(100)", "cells_in_the_ending": 2, "outer_planes_before_relaxing": "S, Be₂ at 1.2 Å, S₂ at 2.4 Å", "on_the_relaxed_bare_face": "each element's outermost atom lies at a depth of 0.0 Å for S and 1.4 Å for Be", "hse06_gap_eV": 4.08, "r2scan_rvv10_gap_without_spin_orbit_coupling_eV": 3.53, "spin_orbit_coupling_included": false, "bare_ionisation_energy_eV": 8.64, "bare_electron_affinity_eV": 4.56}, "film": {"formula": "BaS3", "space_group": "P-42_1m", "lattice_lengths_A": [6.869, 6.869, 4.164], "face": "(001)", "cells_in_the_ending": 1, "outer_planes_before_relaxing": "S₂, S at 1.1 Å, Ba₂ at 2.0 Å, S at 2.9 Å (the cut goes through a plane of S₄, and leaves it partly filled, with S₂)", "on_the_relaxed_bare_face": "each element's outermost atom lies at a depth of 0.0 Å for S and 1.8 Å for Ba", "note": "The lattice lengths are the unstrained crystal's, and the bare levels the strained film's.", "hse06_gap_eV": 2.45, "r2scan_rvv10_gap_without_spin_orbit_coupling_eV": 1.77, "spin_orbit_coupling_included": true, "bare_ionisation_energy_eV": 6.46, "bare_electron_affinity_eV": 4.01}, "fit": "1 cell of BaS₃(001) on 4 of BeS(100), with [100] along [01-1], in 47.3 Å² and 104 atoms; the film is strained by +0.2% and +0.2% in the plane and +0.0% along its normal", "values": {"valence_offset_eV": 1.07, "conduction_offset_eV": -0.56, "work_of_separation_J_per_m2": 1.25, "shortest_distance_across_A": 2.12, "interface_dipole_eV": -1.12, "alignment": "straddling (type I), with the lower conduction edge in BaS₃ and the higher valence edge in BaS₃"}, "standard_errors": {}, "definitions": {"valence_offset_eV": "The film's valence edge less the substrate's.", "conduction_offset_eV": "The film's conduction edge less the substrate's.", "work_of_separation_J_per_m2": "The energy to part the interface into two relaxed slabs, with the film still strained.", "shortest_distance_across_A": "The shortest distance between an atom of the substrate and one of the film.", "interface_dipole_eV": "How far joining raises the film's levels against the substrate's, from where a common vacuum level puts them."}, "search": ["the learned potential PET-MAD, with D3's dispersion, relaxed 32 placings of 2 pairs of endings, and has a work of separation of 1.17 J/m² for this one", "BeS(100) is made neutral by a partly filled outer plane, and ends, before relaxing and in 2 cells of its face, in S, Be₂ at 1.2 Å, S₂ at 2.4 Å", "BaS₃ ends, before relaxing and in one cell of its face, in S₂, S at 1.1 Å, Ba₂ at 2.0 Å, S at 2.9 Å (the cut goes through a plane of S₄, and leaves it partly filled, with S₂)"], "other_endings": ["in the same DFT with BeS ending in Be, S₂ at 1.2 Å, Be₂ at 2.4 Å, which ranks 0.78 J/m² behind: valence offset −1.46 eV, conduction offset −3.09 eV, dipole −1.62 eV and work of separation 0.38 J/m², with a bare ionisation energy of 6.62 eV for BeS and S–Be nearest across (its joined cell's furthest atom, of Be, moved 0.75 Å)"], "bonding": "shortest distance across 2.12 Å (S–Be, the film's atom first); contacts within 1.17 times their covalent radii and 0.7 Å of both atoms' shortest: S–Be 4.2 per nm² at 2.12 Å, Ba–S 8.5 per nm² at 3.28–3.33 Å", "structure": {"cell_A": [[0.0, 6.88, 0.0], [-6.88, 0.0, 0.0], [0.0, 0.0, 53.76]], "symbols": "S Be Be S S Be Be S S Be Be S S Be Be S S Be Be S S Be Be S S Be Be S S Be Be S S Be Be S S Be Be S S Be Be S S Be Be S S Be Be S S Be Be S S Be Be S S Be Be S S S S Ba Ba S S S S S S Ba Ba S S S S S S Ba Ba S S S S S S Ba Ba S S S S S S Ba Ba S S S", "substrate_atoms": 64, "positions_from_the_learned_potential_A": [[-0.0, 5.16, 6.71], [-1.29, 5.16, 8.13], [-2.15, 1.72, 8.13], [-1.72, 3.44, 9.23], [-5.16, 3.44, 9.22], [-3.44, 3.46, 10.45], [-0.0, 3.42, 10.45], [-6.88, 5.16, 11.64], [-6.88, 1.72, 11.67], [-1.72, 5.16, 12.86], [-1.72, 1.72, 12.86], [-1.72, 3.44, 14.08], [-5.16, 3.44, 14.08], [-3.44, 3.44, 15.3], [-6.88, 3.44, 15.3], [-6.88, 5.16, 16.51], [-6.88, 1.72, 16.51], [-1.72, 5.16, 17.73], [-1.72, 1.72, 17.73], [-1.72, 3.44, 18.94], [-5.16, 3.44, 18.94], [-3.44, 3.44, 20.16], [-6.88, 3.44, 20.16], [-0.0, 5.15, 21.36], [-6.86, 1.74, 21.38], [-1.72, 5.09, 22.55], [-5.19, 5.12, 22.59], [-1.72, 3.44, 23.89], [-5.16, 3.44, 23.86], [-0.07, 0.27, 24.8], [-0.0, 3.16, 25.14], [-0.34, 1.45, 26.29], [-3.44, 1.72, 6.71], [-4.73, 1.72, 8.13], [-5.59, 5.16, 8.13], [-5.16, 6.88, 9.23], [-1.72, 6.88, 9.22], [-0.0, 0.02, 10.45], [-3.44, 6.86, 10.45], [-3.44, 1.72, 11.64], [-3.44, 5.16, 11.67], [-5.16, 1.72, 12.86], [-5.16, 5.16, 12.86], [-5.16, 6.88, 14.08], [-1.72, 6.88, 14.08], [-6.88, 6.88, 15.3], [-3.44, 6.88, 15.3], [-3.44, 1.72, 16.51], [-3.44, 5.16, 16.51], [-5.16, 1.72, 17.73], [-5.16, 5.16, 17.73], [-5.16, 6.88, 18.94], [-1.72, 6.88, 18.94], [-6.88, 6.88, 20.16], [-3.44, 6.88, 20.16], [-3.44, 1.73, 21.36], [-3.46, 5.14, 21.38], [-5.13, 1.76, 22.59], [-1.72, 1.79, 22.55], [-5.16, 0.0, 23.8], [-1.72, 0.0, 23.64], [-3.44, 3.72, 25.14], [-3.37, 6.61, 24.79], [-3.1, 5.43, 26.29], [-0.52, 1.22, 47.04], [-2.94, 5.68, 47.05], [-1.74, 0.01, 45.88], [-1.73, 3.46, 45.19], [-5.17, 0.01, 45.19], [-5.16, 3.45, 44.32], [-6.4, 4.68, 43.22], [-3.92, 2.2, 43.23], [-0.49, 1.25, 42.96], [-2.97, 5.64, 42.96], [-1.72, 0.0, 41.84], [-1.72, 3.44, 40.99], [-5.16, 0.0, 40.99], [-5.16, 3.44, 40.12], [-6.39, 4.68, 39.0], [-3.93, 2.21, 39.0], [-0.49, 1.24, 38.81], [-2.95, 5.65, 38.81], [-1.72, 0.0, 37.69], [-1.72, 3.44, 36.82], [-5.16, 0.0, 36.82], [-5.16, 3.44, 35.96], [-6.39, 4.68, 34.83], [-3.93, 2.21, 34.83], [-0.49, 1.24, 34.64], [-2.95, 5.65, 34.64], [-1.72, 0.0, 33.52], [-1.72, 3.44, 32.66], [-5.16, 0.0, 32.66], [-5.16, 3.45, 31.79], [-6.39, 4.69, 30.68], [-3.93, 2.19, 30.68], [-0.47, 1.22, 30.49], [-2.98, 5.66, 30.48], [-1.72, 0.01, 29.36], [-1.72, 3.44, 28.56], [-5.16, 6.88, 28.37], [-5.16, 3.44, 27.83], [-6.48, 4.59, 26.65], [-3.85, 2.29, 26.65]], "relaxed_positions_A": [[-0.0, 5.16, 6.71], [-1.29, 5.16, 8.13], [-2.15, 1.72, 8.13], [-1.72, 3.44, 9.23], [-5.16, 3.44, 9.22], [-3.44, 3.46, 10.45], [-0.0, 3.42, 10.45], [-6.88, 5.16, 11.64], [-6.88, 1.72, 11.67], [-1.72, 5.16, 12.86], [-1.72, 1.72, 12.86], [-1.72, 3.44, 14.08], [-5.16, 3.44, 14.08], [-3.44, 3.44, 15.3], [-6.88, 3.44, 15.3], [-6.88, 5.16, 16.51], [-6.88, 1.72, 16.51], [-1.72, 5.16, 17.73], [-1.72, 1.72, 17.73], [-1.72, 3.44, 18.94], [-5.16, 3.44, 18.94], [-3.44, 3.44, 20.16], [-6.88, 3.44, 20.16], [-0.0, 5.15, 21.37], [-6.86, 1.74, 21.38], [-1.72, 5.1, 22.57], [-5.19, 5.12, 22.61], [-1.72, 3.44, 23.89], [-5.16, 3.44, 23.87], [-0.07, 0.24, 24.84], [-0.01, 3.15, 25.16], [-0.35, 1.44, 26.31], [-3.44, 1.72, 6.71], [-4.73, 1.72, 8.13], [-5.59, 5.16, 8.13], [-5.16, 6.88, 9.23], [-1.72, 6.88, 9.22], [-0.0, 0.02, 10.45], [-3.44, 6.86, 10.45], [-3.44, 1.72, 11.64], [-3.44, 5.16, 11.67], [-5.16, 1.72, 12.86], [-5.16, 5.16, 12.86], [-5.16, 6.88, 14.08], [-1.72, 6.88, 14.08], [-6.88, 6.88, 15.3], [-3.44, 6.88, 15.3], [-3.44, 1.72, 16.51], [-3.44, 5.16, 16.51], [-5.16, 1.72, 17.73], [-5.16, 5.16, 17.73], [-5.16, 6.88, 18.94], [-1.72, 6.88, 18.94], [-6.88, 6.88, 20.16], [-3.44, 6.88, 20.16], [-3.44, 1.73, 21.37], [-3.46, 5.14, 21.38], [-5.13, 1.76, 22.61], [-1.72, 1.78, 22.57], [-5.16, 0.0, 23.81], [-1.72, 0.0, 23.66], [-3.43, 3.74, 25.16], [-3.37, 6.64, 24.83], [-3.09, 5.44, 26.31], [-0.52, 1.22, 47.05], [-2.94, 5.68, 47.06], [-1.73, 0.01, 45.88], [-1.73, 3.46, 45.2], [-5.17, 0.01, 45.2], [-5.16, 3.44, 44.33], [-6.4, 4.68, 43.23], [-3.92, 2.2, 43.23], [-0.49, 1.24, 42.97], [-2.97, 5.64, 42.96], [-1.72, 0.0, 41.85], [-1.72, 3.44, 40.99], [-5.16, 0.0, 40.99], [-5.16, 3.44, 40.13], [-6.39, 4.68, 39.01], [-3.93, 2.21, 39.01], [-0.49, 1.24, 38.81], [-2.95, 5.65, 38.81], [-1.72, 0.0, 37.69], [-1.72, 3.44, 36.83], [-5.16, 0.0, 36.83], [-5.16, 3.44, 35.96], [-6.39, 4.68, 34.84], [-3.93, 2.21, 34.84], [-0.49, 1.24, 34.65], [-2.95, 5.65, 34.65], [-1.72, 0.0, 33.53], [-1.72, 3.44, 32.66], [-5.16, 0.0, 32.66], [-5.16, 3.44, 31.8], [-6.39, 4.69, 30.68], [-3.93, 2.2, 30.67], [-0.47, 1.22, 30.49], [-2.97, 5.67, 30.49], [-1.72, 0.0, 29.36], [-1.72, 3.44, 28.59], [-5.16, 6.88, 28.41], [-5.16, 3.44, 27.82], [-6.48, 4.59, 26.65], [-3.84, 2.29, 26.66]], "largest_force_eV_per_A": 0.052}, "notes_on_the_results": {"warnings": ["BeS's bare levels, and so the dipole, are those of its partly filled plane, and may be far from a real surface's. So may the line-up, where the crystals hardly bond.", "BaS₃'s bare levels, and so the dipole, are those of its partly filled plane, and may be far from a real surface's. So may the line-up, where the crystals hardly bond."]}, "run_times": ["structure search with the learned potential PET-MAD and D3 (104 atoms): 291 s on 16 vCPUs (AMD EPYC).", "r²SCAN+rVV10 potentials and edges of a bulk crystal in our DFT code, 2 runs (2 to 8 atoms): 4 to 10 s each on 16 vCPUs (AMD EPYC, Intel Xeon).", "HSE06 band edges of a bulk crystal in our DFT code, 2 runs (2 to 8 atoms): 6 to 15 s each on 16 vCPUs (AMD EPYC, Intel Xeon).", "r²SCAN+rVV10 relaxation of a slab in our DFT code, 5 runs (40 to 104 atoms): 31 to 117 s each on 16 vCPUs (Intel Xeon).", "r²SCAN+rVV10 single point of a slab in our DFT code, 5 runs (40 to 104 atoms): 24 to 100 s each on 16 vCPUs (Intel Xeon)."]}